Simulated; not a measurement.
{"material": "Pnma Ni₂Si(001) on C2/m BaBiO₃(111)", "family": "metals on semiconductors and insulators", "design": {"substrate": "BaBiO3", "film": "Ni2Si", "fit": 1}, "method": "One abrupt interface between two stoichiometric slabs in vacuum, at 0 K, with the film strained to the substrate. Indices are on the axes of each space group's standard setting. Each crystal was relaxed beforehand in r²SCAN+rVV10 in VASP. The learned potential PET-MAD ranked its faces and endings, and with D3 chose the arrangement, and but for magnetic metals and some other magnets set the film's thinning and inner displacements and each slab's far face, which DFT holds as they are. r²SCAN+rVV10 in our DFT code (PAW, 480 eV, dipole correction) relaxed up to 6 Å on each side of the interface, and the same atoms of each slab alone, for up to three pairs of endings. The values are those of the pair with the highest work of separation less the cost of its two cuts, which is the potential's less what the bare slabs gain in DFT. Band edges are those of the unstrained bulk crystals in HSE06, plus any spin–orbit shift from r²SCAN in VASP, lined up by the atoms' potentials in each slab's middle, and followed to the interface along any field there.", "check_against_measurements": {"summary": "The barriers were compared with published measurements on 249 pairs, whatever face was measured and with a pair's two barriers related by its measured gap, and were 0.45 eV off for electrons and 0.53 for holes (root mean square), with the largest misses on wide gaps. Their differences between two substrates under one metal beat predicting none, though for electrons only narrowly without the gaps of over 5 eV, but those between two metals on one substrate didn't: they were 0.44 eV off against 0.38, though 70% of those measured at 0.2 eV or more had the right sign. The works were compared with those of 62 pairs, mostly from liquid drops on ceramics or glass and then raised by 28% (the median by which the solid metals' calculated surface energies exceed their liquids' measured surface tensions), and were 0.76 J/m² too high on average, most of all on nitrides, SiC and diamond, and their differences were worse than predicting none (1.04 against 0.54 J/m²). The dipole is unchecked. Where two metals' barriers were calculated to differ by 0.65 eV or more, the measured difference was typically a third of that, so a ranking of metals is the calculation's, and may not hold in real contacts. The 25 electron barriers that were calculated at 0.6 eV or less, with 1.5 eV or more for holes, were 0.5 eV too low on average. About a fifth of the library was added after this comparison: most of its magnets, ordered alloys and semimetals, every crystal of over 24 atoms, and those with Pr, Nd or a noble gas. Eleven electron barriers with those metals, seven of them Cr's, were then 0.77 eV off, or 0.43 without Cr on BN, which was 2.2 eV too low. Three more were stopped unfinished.", "properties": {"electron barrier": {"bar": "missed, with an error in a change of substrate of 0.63 eV, against a bar of 0.40 and 1.31 for predicting no change", "least_change_taken_as_resolved": "0.65 eV"}, "hole barrier": {"bar": "missed, with an error in a change of substrate of 0.80 eV, against a bar of 0.40 and 1.71 for predicting no change", "least_change_taken_as_resolved": "0.8 eV"}}, "failed": {"a barrier's change between two metals on one substrate": "an error of 0.44 eV, against a bar of 0.40 and 0.38 for predicting no change", "work of separation": "an error in a change of 1.04 J/m², against a bar of 0.45 and 0.54 for predicting no change"}}, "known_limit": "Against measurements of liquid metals on crystals with a gap, this method's works of separation did worse than predicting no change. They are those of ideal, clean faces, and can be many times the measured ones, above all on diamond, SiC and nitrides. Our DFT code often warns that a k-mesh, which is shifted off Γ, lacks the crystal's symmetry. For 107 bulk crystals with that warning, the HSE06 gaps were within 0.1 eV of VASP's. Its effect on the slabs is untested.", "warnings": ["Spin–orbit coupling may close or invert BaBiO₃'s gap, which these edges don't allow for, so they may be out by a few tenths of an eV.", "Nothing tests how far the two crystals would react in time, or whether this interface could be grown. Other faces, endings or oxygen contents can give very different values."], "caution": "Some of these results are doubtful; see the notes after them.", "substrate": {"formula": "BaBiO3", "space_group": "C2/m", "lattice_lengths_A": [10.615, 6.133, 6.196], "face": "(111)", "cells_in_the_ending": 1, "outer_planes_before_relaxing": "O₂, Ba₂Bi₂O at 1.3 Å, O at 1.6 Å, O₂ at 2.7 Å", "on_the_relaxed_bare_face": "each element's outermost atom lies at a depth of 0.0 Å for O, 0.9 Å for Bi and 1.0 Å for Ba", "hse06_gap_eV": 0.59, "r2scan_rvv10_gap_without_spin_orbit_coupling_eV": 0.24, "spin_orbit_coupling_included": true, "bare_ionisation_energy_eV": 5.14, "bare_electron_affinity_eV": 4.55}, "film": {"formula": "Ni2Si", "space_group": "Pnma", "lattice_lengths_A": [4.913, 3.698, 6.996], "face": "(001)", "cells_in_the_ending": 1, "outer_planes_before_relaxing": "Si, Ni at 0.4 Å, Ni at 1.2 Å, Si at 1.6 Å", "on_the_relaxed_bare_face": "each element's outermost atom lies at a depth of 0.0 Å for Si and 0.3 Å for Ni", "note": "The lattice lengths are the unstrained crystal's, and the bare levels the strained film's.", "bare_work_function_eV": 5.05}, "fit": "3 cells of Ni₂Si(001) on 1 of BaBiO₃(111), with [1-10] along [1-10], in 53.4 Å² and 152 atoms; the film is strained by +1.9% and −3.8% in the plane and +1.4% along its normal", "values": {"electron_barrier_eV": 0.06, "hole_barrier_eV": 0.53, "work_of_separation_J_per_m2": 3.17, "shortest_distance_across_A": 1.62, "interface_dipole_eV": 0.44}, "standard_errors": {"electron_barrier_eV": 0.2, "hole_barrier_eV": 0.2, "interface_dipole_eV": 0.2}, "definitions": {"electron_barrier_eV": "The substrate's conduction edge less the Fermi level.", "hole_barrier_eV": "The Fermi level less the substrate's valence edge.", "work_of_separation_J_per_m2": "The energy to part the interface into two relaxed slabs, with the film still strained.", "shortest_distance_across_A": "The shortest distance between an atom of the substrate and one of the film.", "interface_dipole_eV": "How far joining raises the film's levels against the substrate's, from where a common vacuum level puts them.", "standard_errors": "Rough allowances for tied endings, a field in a slab, charge in r²SCAN's bands or a semimetal's gap on the k-mesh. They aren't statistical, and leave out the method's own error."}, "search": ["the learned potential PET-MAD, with D3's dispersion, relaxed 96 placings of 6 pairs of endings, and has a work of separation of 3.33 J/m² for this one", "BaBiO₃ ends, before relaxing and in one cell of its face, in O₂, Ba₂Bi₂O at 1.3 Å, O at 1.6 Å, O₂ at 2.7 Å", "Ni₂Si ends, before relaxing and in one cell of its face, in Si, Ni at 0.4 Å, Ni at 1.2 Å, Si at 1.6 Å"], "other_endings": ["in the same DFT with BaBiO₃ ending in O, O at 0.5 Å, Ba₂Bi₂O at 1.8 Å, O at 2.1 Å (the cut goes through a plane of O₂, and leaves it partly filled, with O), which ranks 0.24 J/m² behind: electron barrier −0.08 eV, hole barrier 0.67 eV, dipole +0.53 eV and work of separation 3.00 J/m², with a bare ionisation energy of 5.19 eV for BaBiO₃ and Si–O nearest across (its joined cell's furthest atom, of O, moved 1.82 Å; less sure, for charge in r²SCAN's own bands, a negative barrier, a rearranged joined cell and the start of a reaction or of mixing)", "in the same DFT with Ni₂Si ending in Ni, Si at 0.4 Å, Ni at 1.0 Å, Ni at 1.6 Å, which ranks 0.25 J/m² behind: electron barrier −0.03 eV, hole barrier 0.61 eV, dipole +0.01 eV and work of separation 2.86 J/m², with a bare work function of 4.54 eV for Ni₂Si and Si–O nearest across (its joined cell's furthest atom, of O, moved 1.39 Å; less sure, for charge in r²SCAN's own bands, a negative barrier, a rearranged joined cell and the start of a reaction or of mixing)"], "bonding": "shortest distance across 1.62 Å (Si–O, the film's atom first); contacts within 1.17 times their covalent radii and 0.7 Å of both atoms' shortest: Si–O 5.6 per nm² at 1.62–1.63 Å, Ni–O 5.6 per nm² at 2.14–2.17 Å", "structure": {"cell_A": [[6.13, 0.0, 0.0], [0.037, 8.718, 0.0], [0.0, 0.0, 51.84]], "symbols": "O O O Ba Bi Bi Ba O O O O O O Ba Bi Bi Ba O O O O O O Ba Bi Bi Ba O O O O O O Ba Bi Bi Ba O O O O O O Ba Bi Bi Ba O O O O O O Ba Bi Bi Ba O O O O O O Ba Bi Bi Ba O O O O O O Ba Bi Bi Ba O O O Ni Ni Si Ni Ni Si Ni Ni Si Ni Ni Si Ni Ni Si Ni Ni Si Ni Ni Si Ni Ni Si Ni Ni Si Ni Ni Si Ni Ni Si Ni Ni Si Ni Ni Si Ni Ni Si Ni Ni Si Ni Ni Si Ni Ni Si Ni Ni Si Ni Ni Si Ni Ni Si Ni Ni Si Ni Ni Si Ni Ni Si Ni Ni Si", "substrate_atoms": 80, "positions_from_the_learned_potential_A": [[5.2, 4.21, 6.72], [1.38, 8.54, 6.67], [3.27, 1.9, 7.75], [0.08, 2.0, 7.62], [3.34, 4.17, 7.55], [3.01, 8.54, 7.86], [0.17, 6.3, 7.71], [3.08, 6.43, 7.92], [4.96, 8.49, 8.65], [1.15, 3.94, 9.12], [1.97, 8.65, 9.64], [4.2, 4.19, 9.54], [0.09, 6.28, 10.55], [2.96, 6.27, 10.77], [6.06, 8.53, 10.76], [6.03, 4.18, 10.74], [2.96, 2.1, 10.78], [5.8, 2.1, 10.98], [1.62, 4.17, 11.98], [4.23, 8.23, 12.13], [4.78, 4.51, 12.45], [1.26, 8.57, 12.59], [3.2, 1.94, 13.57], [6.01, 2.0, 13.8], [2.97, 4.2, 13.83], [2.99, 8.56, 13.83], [6.06, 6.41, 13.85], [2.75, 6.47, 14.08], [4.72, 8.56, 15.06], [1.16, 3.9, 15.2], [1.72, 0.18, 15.53], [4.33, 4.24, 15.67], [0.17, 6.33, 16.65], [2.99, 6.39, 16.88], [6.08, 8.59, 16.9], [6.06, 4.24, 16.9], [3.0, 2.08, 16.93], [5.82, 2.14, 17.16], [1.66, 4.23, 18.14], [4.27, 8.29, 18.28], [4.83, 4.57, 18.61], [1.31, 8.63, 18.75], [3.24, 2.0, 19.72], [6.06, 2.06, 19.96], [3.02, 4.27, 19.98], [3.04, 8.62, 19.98], [6.11, 6.47, 20.01], [2.79, 6.53, 20.24], [4.77, 8.62, 21.22], [1.21, 3.96, 21.36], [1.77, 0.24, 21.68], [4.37, 4.3, 21.82], [0.22, 6.39, 22.8], [3.03, 6.45, 23.03], [6.12, 8.66, 23.06], [6.1, 4.3, 23.06], [3.04, 2.15, 23.09], [5.86, 2.2, 23.32], [1.71, 4.29, 24.29], [4.31, 8.35, 24.44], [4.87, 4.63, 24.76], [1.35, 8.69, 24.9], [3.33, 2.13, 25.8], [6.08, 2.11, 26.17], [3.07, 4.29, 26.1], [3.08, 8.71, 26.16], [0.06, 6.56, 25.96], [2.74, 6.47, 26.35], [4.79, 0.58, 28.14], [1.29, 3.87, 27.83], [1.65, 0.34, 28.2], [4.38, 4.21, 28.09], [6.15, 6.56, 28.62], [3.06, 6.57, 28.92], [0.09, 8.59, 29.5], [6.08, 4.53, 29.29], [3.0, 2.24, 29.28], [0.23, 2.15, 30.85], [2.26, 4.96, 30.91], [4.17, 7.83, 30.94], [1.22, 3.51, 45.17], [3.3, 2.03, 44.67], [1.19, 1.35, 44.38], [3.48, 8.46, 43.8], [1.76, 3.12, 42.88], [3.99, 1.54, 42.55], [1.91, 0.84, 41.89], [3.98, 8.1, 41.3], [1.95, 2.99, 40.63], [3.81, 1.66, 40.26], [1.47, 1.15, 39.39], [3.37, 8.53, 39.03], [1.32, 3.43, 38.37], [3.36, 1.98, 37.76], [1.3, 1.26, 37.09], [3.55, 8.41, 36.75], [1.78, 3.11, 35.86], [3.98, 1.54, 35.49], [1.91, 0.84, 34.8], [3.96, 8.08, 34.26], [1.93, 3.03, 33.55], [3.79, 1.69, 33.17], [1.41, 1.19, 32.3], [3.29, 8.54, 32.11], [3.28, 6.42, 45.17], [5.36, 4.94, 44.67], [3.25, 4.25, 44.38], [5.5, 2.65, 43.8], [3.82, 6.03, 42.88], [6.04, 4.45, 42.55], [3.96, 3.74, 41.89], [6.0, 2.29, 41.3], [4.01, 5.9, 40.63], [5.87, 4.56, 40.26], [3.53, 4.06, 39.39], [5.39, 2.72, 39.03], [3.38, 6.34, 38.37], [5.42, 4.89, 37.76], [3.36, 4.17, 37.09], [5.56, 2.59, 36.74], [3.83, 6.01, 35.87], [6.03, 4.45, 35.51], [3.97, 3.73, 34.8], [6.02, 2.29, 34.26], [4.0, 5.91, 33.57], [5.86, 4.59, 33.21], [3.52, 4.1, 32.27], [5.42, 2.73, 32.07], [5.3, 0.6, 45.17], [1.29, 7.84, 44.67], [5.31, 7.16, 44.38], [1.43, 5.55, 43.8], [5.84, 0.22, 42.88], [1.97, 7.35, 42.55], [6.02, 6.65, 41.89], [1.92, 5.2, 41.3], [6.03, 0.09, 40.63], [1.79, 7.47, 40.26], [5.58, 6.97, 39.39], [1.31, 5.62, 39.03], [5.4, 0.53, 38.37], [1.34, 7.79, 37.76], [5.41, 7.08, 37.09], [1.49, 5.5, 36.75], [5.85, 0.2, 35.85], [1.95, 7.36, 35.52], [6.0, 6.64, 34.81], [1.95, 5.2, 34.27], [5.93, 0.12, 33.53], [1.69, 7.51, 33.23], [5.53, 6.96, 32.27], [1.35, 5.63, 32.1]], "relaxed_positions_A": [[5.2, 4.21, 6.72], [1.38, 8.54, 6.67], [3.27, 1.9, 7.75], [0.08, 2.0, 7.62], [3.34, 4.17, 7.55], [3.01, 8.54, 7.86], [0.17, 6.3, 7.71], [3.08, 6.43, 7.92], [4.96, 8.49, 8.65], [1.15, 3.94, 9.12], [1.97, 8.65, 9.64], [4.2, 4.19, 9.54], [0.09, 6.28, 10.55], [2.96, 6.27, 10.77], [6.06, 8.53, 10.76], [6.03, 4.18, 10.74], [2.96, 2.1, 10.78], [5.8, 2.1, 10.98], [1.62, 4.17, 11.98], [4.23, 8.23, 12.13], [4.78, 4.51, 12.45], [1.26, 8.57, 12.59], [3.2, 1.94, 13.57], [6.01, 2.0, 13.8], [2.97, 4.2, 13.83], [2.99, 8.56, 13.83], [6.06, 6.41, 13.85], [2.75, 6.47, 14.08], [4.72, 8.56, 15.06], [1.16, 3.9, 15.2], [1.72, 0.18, 15.53], [4.33, 4.24, 15.67], [0.17, 6.33, 16.65], [2.99, 6.39, 16.88], [6.08, 8.59, 16.9], [6.06, 4.24, 16.9], [3.0, 2.08, 16.93], [5.82, 2.14, 17.16], [1.66, 4.23, 18.14], [4.27, 8.29, 18.28], [4.83, 4.57, 18.61], [1.31, 8.63, 18.75], [3.24, 2.0, 19.72], [6.06, 2.06, 19.96], [3.02, 4.27, 19.98], [3.04, 8.62, 19.98], [6.11, 6.47, 20.01], [2.79, 6.53, 20.24], [4.77, 8.62, 21.22], [1.21, 3.96, 21.36], [1.77, 0.24, 21.68], [4.37, 4.3, 21.82], [0.22, 6.39, 22.8], [3.03, 6.45, 23.03], [6.12, 8.66, 23.06], [6.1, 4.3, 23.06], [3.04, 2.15, 23.09], [5.86, 2.2, 23.32], [1.71, 4.29, 24.29], [4.31, 8.35, 24.44], [4.87, 4.63, 24.76], [1.35, 8.69, 24.9], [3.27, 2.11, 25.77], [6.06, 2.09, 26.15], [3.05, 4.29, 26.09], [3.07, 8.71, 26.16], [0.06, 6.56, 25.95], [2.67, 6.45, 26.35], [4.74, 0.7, 28.24], [1.21, 3.91, 27.77], [1.58, 0.38, 28.15], [4.29, 4.25, 28.15], [6.03, 6.6, 28.6], [3.02, 6.6, 28.91], [0.06, 8.63, 29.5], [6.03, 4.56, 29.26], [2.89, 2.31, 29.27], [0.3, 2.15, 30.9], [2.26, 4.94, 30.92], [4.19, 7.8, 30.96], [1.21, 3.52, 45.23], [3.29, 2.04, 44.73], [1.18, 1.36, 44.44], [3.47, 8.47, 43.86], [1.75, 3.14, 42.94], [3.98, 1.55, 42.61], [1.89, 0.85, 41.95], [3.96, 8.11, 41.35], [1.94, 3.01, 40.69], [3.8, 1.67, 40.32], [1.46, 1.17, 39.45], [3.35, 8.54, 39.09], [1.31, 3.45, 38.42], [3.35, 1.99, 37.82], [1.27, 1.29, 37.16], [3.53, 8.43, 36.79], [1.8, 3.1, 35.91], [4.03, 1.51, 35.52], [1.94, 0.82, 34.91], [3.99, 8.07, 34.28], [1.99, 2.99, 33.61], [3.84, 1.66, 33.2], [1.48, 1.15, 32.39], [3.34, 8.51, 32.14], [3.27, 6.43, 45.23], [5.35, 4.95, 44.73], [3.24, 4.26, 44.44], [5.49, 2.66, 43.86], [3.81, 6.04, 42.94], [6.03, 4.46, 42.61], [3.95, 3.75, 41.95], [5.98, 2.3, 41.35], [3.99, 5.91, 40.69], [5.85, 4.58, 40.32], [3.52, 4.07, 39.45], [5.37, 2.73, 39.09], [3.37, 6.35, 38.42], [5.4, 4.9, 37.82], [3.32, 4.19, 37.17], [5.55, 2.61, 36.79], [3.84, 6.01, 35.92], [6.08, 4.42, 35.54], [4.0, 3.72, 34.91], [6.05, 2.27, 34.28], [4.02, 5.88, 33.62], [5.88, 4.57, 33.25], [3.58, 4.05, 32.36], [5.47, 2.72, 32.09], [5.28, 0.62, 45.23], [1.27, 7.85, 44.73], [5.29, 7.17, 44.44], [1.42, 5.56, 43.86], [5.82, 0.23, 42.94], [1.96, 7.36, 42.61], [6.0, 6.66, 41.95], [1.91, 5.21, 41.35], [6.01, 0.1, 40.69], [1.78, 7.48, 40.32], [5.57, 6.98, 39.45], [1.3, 5.63, 39.09], [5.39, 0.54, 38.42], [1.33, 7.81, 37.82], [5.38, 7.11, 37.17], [1.48, 5.51, 36.8], [5.87, 0.19, 35.9], [1.99, 7.33, 35.55], [6.04, 6.62, 34.92], [1.97, 5.17, 34.29], [5.99, 0.09, 33.59], [1.74, 7.47, 33.26], [5.58, 6.93, 32.37], [1.37, 5.6, 32.12]], "largest_force_eV_per_A": 0.048}, "notes_on_the_results": {"warnings": ["The Fermi level has reached r²SCAN's own conduction band, whose carriers hold it back, so the barriers are less sure. The edges are read just behind the relaxed atoms.", "The joined cell has rearranged, moving an atom of O in BaBiO₃ by 1.5 Å, and another search could end elsewhere.", "The crystals have begun to react or mix, and the values include that. These atoms have lost at least half of their shortest bonds to their own crystal, and are bonded to the other: 2 O of BaBiO₃ (from Bi to Si)."]}, "run_times": ["structure search with the learned potential PET-MAD and D3 (152 atoms): 972 s on 16 vCPUs (AMD EPYC).", "r²SCAN+rVV10 potentials and edges of a bulk crystal in our DFT code (10 atoms): 6 s on 16 vCPUs (Intel Xeon).", "HSE06 band edges of a bulk crystal in our DFT code (10 atoms): 16 s on 16 vCPUs (AMD EPYC).", "r²SCAN+rVV10 relaxation of a slab in our DFT code, 7 runs (72 to 152 atoms): 81 to 471 s each on 16 vCPUs (AMD EPYC, Intel Xeon).", "r²SCAN+rVV10 single point of a slab in our DFT code, 7 runs (72 to 152 atoms): 114 to 619 s each on 16 vCPUs (AMD EPYC)."]}